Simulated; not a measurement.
{"material": "I4₁/amd In₂S₃(001) on P-4m2 InGaP₂(001) [zincblende (100)]", "family": "junctions of semiconductors and insulators", "design": {"substrate": "InGaP2", "film": "In2S3", "fit": 1}, "method": "One abrupt interface between two stoichiometric slabs in vacuum, at 0 K, with the film strained to the substrate. Indices are on the axes of each space group's standard setting. Each crystal was relaxed beforehand in r²SCAN+rVV10 in VASP. The learned potential PET-MAD ranked its faces and endings, and with D3 chose the arrangement, and but for magnetic metals and some other magnets set the film's thinning and inner displacements and each slab's far face, which DFT holds as they are. r²SCAN+rVV10 in our DFT code (PAW, 480 eV, dipole correction) relaxed up to 6 Å on each side of the interface, and the same atoms of each slab alone, for up to three pairs of endings. The values are those of the pair with the highest work of separation less the cost of its two cuts, which is the potential's less what the bare slabs gain in DFT. Band edges are those of the unstrained bulk crystals in HSE06, plus any spin–orbit shift from r²SCAN in VASP, lined up by the atoms' potentials in each slab's middle, and followed to the interface along any field there.", "check_against_measurements": {"summary": "The valence offsets were compared with published measurements on 103 pairs, whatever face was measured, and the conduction offsets on 40, many of them derived from measured gaps. They were 0.91 and 0.93 eV off (root mean square). Half of the valence offsets were within 0.38 eV, but 19 missed by over 1 eV, and the worst by 3.9 eV. Sorted afterwards, those with a face that is said to be made neutral by a partly filled plane, or with a warning of a field, did no better than predicting no change, and those with a gap of over 6 eV were about 1.2 eV off. The work and the dipole are unchecked. About a fifth of the library was added after this comparison: most of its magnets, ordered alloys and semimetals, every crystal of over 24 atoms, and those with Pr, Nd or a noble gas.", "properties": {"valence offset": {"bar": "missed, with a mean error in a change of 0.92 eV, against a bar of 0.35 and 1.76 for predicting no change", "least_change_taken_as_resolved": "0.95 eV"}, "conduction offset": {"bar": "missed, with a mean error in a change of 0.70 eV, against a bar of 0.35 and 1.42 for predicting no change", "least_change_taken_as_resolved": "0.95 eV"}}}, "warnings": ["Under this face, InGaP₂'s ordered cell has planes with unlike shares of In and Ga, where a random alloy's are alike. So its bare levels and the values belong to this ordering and ending, and needn't be the alloy's.", "InGaP₂ is a small ordered cell, which stands for a crystal whose mixed atoms are usually disordered. Its gap and band edges may differ from a random one's by a few tenths of an eV.", "Only those faces of In₂S₃ that have small cells were tried, so it may have one of lower energy.", "Nothing tests how far the two crystals would react in time, or whether this interface could be grown. Other faces, endings or oxygen contents can give very different values."], "caution": "Some of these results are doubtful; see the notes after them.", "substrate": {"formula": "InGaP2", "space_group": "P-4m2", "lattice_lengths_A": [3.985, 3.985, 5.709], "face": "(001)", "cells_in_the_ending": 2, "outer_planes_before_relaxing": "In, P₂ at 1.5 Å, Ga₂ at 2.9 Å", "on_the_relaxed_bare_face": "each element's outermost atom lies at a depth of 0.0 Å for In, 0.4 Å for P and 1.8 Å for Ga", "hse06_gap_eV": 1.78, "r2scan_rvv10_gap_without_spin_orbit_coupling_eV": 1.39, "spin_orbit_coupling_included": true, "bare_ionisation_energy_eV": 4.9, "bare_electron_affinity_eV": 3.11}, "film": {"formula": "In2S3", "space_group": "I4_1/amd", "lattice_lengths_A": [7.643, 7.643, 32.488], "face": "(001)", "cells_in_the_ending": 1, "outer_planes_before_relaxing": "In₂S₄, In at 1.3 Å, In₂S₄ at 2.8 Å", "on_the_relaxed_bare_face": "each element's outermost atom lies at a depth of 0.0 Å for S and 0.4 Å for In", "note": "The lattice lengths are the unstrained crystal's, and the bare levels the strained film's.", "hse06_gap_eV": 1.93, "r2scan_rvv10_gap_without_spin_orbit_coupling_eV": 1.45, "spin_orbit_coupling_included": true, "bare_ionisation_energy_eV": 6.67, "bare_electron_affinity_eV": 4.74}, "fit": "1 cell of In₂S₃(001) on 4 of InGaP₂(001), with [100] along [010], in 63.5 Å² and 124 atoms; the film is strained by +4.3% and +4.3% in the plane and −5.2% along its normal", "values": {"valence_offset_eV": -0.27, "conduction_offset_eV": -0.12, "work_of_separation_J_per_m2": 1.53, "shortest_distance_across_A": 2.45, "interface_dipole_eV": 1.51, "alignment": "between types I and II, as the two conduction edges are nearly level"}, "standard_errors": {"work_of_separation_J_per_m2": 0.08, "valence_offset_eV": 0.01, "conduction_offset_eV": 0.01, "interface_dipole_eV": 0.22, "shortest_distance_across_A": 0.08}, "definitions": {"valence_offset_eV": "The film's valence edge less the substrate's.", "conduction_offset_eV": "The film's conduction edge less the substrate's.", "work_of_separation_J_per_m2": "The energy to part the interface into two relaxed slabs, with the film still strained.", "shortest_distance_across_A": "The shortest distance between an atom of the substrate and one of the film.", "interface_dipole_eV": "How far joining raises the film's levels against the substrate's, from where a common vacuum level puts them.", "standard_errors": "Rough allowances for tied endings, a field in a slab, charge in r²SCAN's bands or a semimetal's gap on the k-mesh. They aren't statistical, and leave out the method's own error."}, "search": ["the learned potential PET-MAD, with D3's dispersion, relaxed 32 placings of 2 pairs of endings, and has a work of separation of 1.50 J/m² for this one", "InGaP₂(001) is made neutral by a partly filled outer plane, and ends, before relaxing and in 2 cells of its face, in In, P₂ at 1.5 Å, Ga₂ at 2.9 Å", "In₂S₃ ends, before relaxing and in one cell of its face, in In₂S₄, In at 1.3 Å, In₂S₄ at 2.8 Å", "InGaP₂'s indices are on its ordered cell's axes, and its (001) is the (100) face of its parent zincblende"], "other_endings": ["in the same DFT with InGaP₂ ending in Ga, P₂ at 1.3 Å, In₂ at 2.9 Å, which ranks 0.09 J/m² behind: valence offset −0.28 eV, conduction offset −0.13 eV, dipole +1.06 eV and work of separation 1.36 J/m², with a bare ionisation energy of 5.33 eV for InGaP₂ and S–Ga nearest across (its joined cell's furthest atom, of In, moved 2.36 Å; less sure, for a rearranged joined cell and the start of a reaction or of mixing)", "another pair of endings ties with the first, in this ranking or in the potential's alone, so its values could have come first"], "bonding": "shortest distance across 2.45 Å (S–In, the film's atom first); contacts within 1.17 times their covalent radii and 0.7 Å of both atoms' shortest: S–In 6.3 per nm² at 2.45–2.50 Å, In–P 6.3 per nm² at 2.51–2.54 Å", "structure": {"cell_A": [[0.0, 7.969, 0.0], [-7.969, 0.0, 0.0], [0.0, 0.0, 57.6]], "symbols": "In P P Ga Ga P P In In P P Ga Ga P P In In P P Ga Ga P P In In P P Ga Ga P P In In P P Ga Ga P P In In P P Ga Ga P P In In P P Ga Ga P P In In P P Ga Ga P P In S S In In S S In S S In In S S In S S In In S S S S In In S S In S S In In S S In S S In In S S S S In In S S In S S In In S S In S S In In S S", "substrate_atoms": 64, "positions_from_the_learned_potential_A": [[-0.01, 0.01, 6.91], [-0.0, 5.62, 7.24], [-0.0, 2.36, 7.24], [-2.0, 5.98, 8.64], [-2.0, 1.99, 8.63], [-5.96, 3.98, 9.97], [-2.01, 3.98, 9.97], [0.0, 0.0, 11.51], [0.0, 3.98, 11.51], [0.0, 5.98, 13.06], [0.0, 1.99, 13.06], [-1.99, 5.98, 14.37], [-1.99, 1.99, 14.37], [-5.98, 3.98, 15.68], [-1.99, 3.98, 15.68], [0.0, 0.0, 17.22], [0.0, 3.98, 17.22], [0.0, 5.98, 18.77], [0.0, 1.99, 18.77], [-1.99, 5.98, 20.08], [-1.99, 1.99, 20.08], [-5.98, 3.98, 21.38], [-1.99, 3.98, 21.38], [0.0, 0.0, 22.93], [0.0, 3.98, 22.93], [-0.01, 5.98, 24.48], [-7.96, 1.99, 24.48], [-2.01, 5.98, 25.78], [-1.99, 1.99, 25.78], [-6.0, 3.98, 27.07], [-2.04, 3.98, 27.08], [-0.05, 4.0, 28.59], [-3.99, 3.99, 6.91], [-3.99, 1.64, 7.24], [-3.99, 6.35, 7.24], [-5.98, 1.99, 8.64], [-5.98, 5.98, 8.63], [-1.98, 0.0, 9.97], [-5.99, 0.0, 9.97], [-3.98, 3.98, 11.51], [-3.98, 0.0, 11.51], [-3.98, 1.99, 13.06], [-3.98, 5.98, 13.06], [-5.98, 1.99, 14.37], [-5.98, 5.98, 14.37], [-1.99, 0.0, 15.68], [-5.98, 0.0, 15.68], [-3.98, 3.98, 17.22], [-3.98, 0.0, 17.22], [-3.98, 1.99, 18.77], [-3.98, 5.98, 18.77], [-5.98, 1.99, 20.08], [-5.98, 5.98, 20.08], [-1.99, 0.0, 21.38], [-5.98, 0.0, 21.38], [-3.98, 3.98, 22.93], [-3.98, 0.0, 22.93], [-3.97, 1.99, 24.47], [-4.0, 5.98, 24.48], [-5.96, 1.99, 25.77], [-5.99, 5.98, 25.78], [-2.04, 0.0, 27.08], [-6.0, 0.01, 27.07], [-4.04, 7.94, 28.63], [-7.68, 5.98, 50.69], [-4.23, 5.98, 50.69], [-5.96, 7.96, 50.23], [-5.96, 4.0, 50.24], [-4.23, 1.99, 50.45], [-7.69, 1.99, 50.45], [-1.97, 5.98, 49.51], [-5.96, 0.17, 47.74], [-5.96, 3.82, 47.74], [-3.89, 1.99, 47.97], [-0.06, 1.99, 47.97], [-1.97, 3.9, 48.03], [-1.98, 0.09, 48.03], [-5.96, 5.98, 46.55], [-3.81, 1.99, 45.46], [-0.13, 1.99, 45.46], [-1.97, 3.82, 45.4], [-1.97, 0.17, 45.4], [-0.19, 5.98, 45.34], [-3.76, 5.98, 45.34], [-1.97, 4.19, 42.85], [-1.97, 7.76, 42.85], [-7.78, 5.98, 42.8], [-4.13, 5.98, 42.8], [-5.96, 7.81, 42.74], [-5.96, 4.14, 42.74], [-1.97, 1.99, 41.64], [-7.85, 5.98, 40.21], [-4.07, 5.98, 40.21], [-5.96, 0.0, 40.25], [-5.96, 3.99, 40.25], [-4.07, 1.99, 40.29], [-7.85, 1.99, 40.29], [-1.97, 5.98, 38.85], [-5.96, 0.16, 37.76], [-5.96, 3.83, 37.76], [-4.13, 1.99, 37.7], [-7.78, 1.99, 37.7], [-1.97, 3.78, 37.64], [-1.97, 0.21, 37.64], [-3.76, 1.99, 35.15], [-0.19, 1.99, 35.15], [-1.97, 4.15, 35.1], [-1.97, 7.8, 35.1], [-0.14, 5.98, 35.04], [-3.81, 5.98, 35.04], [-5.96, 1.99, 33.86], [-1.98, 4.19, 32.5], [-1.97, 7.77, 32.5], [-7.81, 5.97, 32.59], [-4.24, 5.98, 32.6], [-5.98, 7.88, 32.39], [-5.98, 4.07, 32.39], [-1.97, 1.99, 31.45], [-7.57, 5.98, 29.98], [-3.59, 5.98, 30.04], [-0.05, 7.95, 28.6], [-4.04, 4.01, 28.63], [-4.09, 1.99, 30.1], [-7.85, 1.99, 30.07]], "relaxed_positions_A": [[-0.01, 0.01, 6.91], [-0.0, 5.62, 7.24], [-0.0, 2.36, 7.24], [-2.0, 5.98, 8.64], [-2.0, 1.99, 8.63], [-5.96, 3.98, 9.97], [-2.01, 3.98, 9.97], [0.0, 0.0, 11.51], [0.0, 3.98, 11.51], [0.0, 5.98, 13.06], [0.0, 1.99, 13.06], [-1.99, 5.98, 14.37], [-1.99, 1.99, 14.37], [-5.98, 3.98, 15.68], [-1.99, 3.98, 15.68], [0.0, 0.0, 17.22], [0.0, 3.98, 17.22], [0.0, 5.98, 18.77], [0.0, 1.99, 18.77], [-1.99, 5.98, 20.08], [-1.99, 1.99, 20.08], [-5.98, 3.98, 21.38], [-1.99, 3.98, 21.38], [0.0, 0.0, 22.93], [0.0, 3.98, 22.93], [-0.01, 5.98, 24.49], [-7.96, 1.99, 24.48], [-2.01, 5.98, 25.79], [-1.99, 1.99, 25.79], [-6.01, 3.97, 27.09], [-2.04, 3.98, 27.09], [-0.05, 4.0, 28.62], [-3.99, 3.99, 6.91], [-3.99, 1.64, 7.24], [-3.99, 6.35, 7.24], [-5.98, 1.99, 8.64], [-5.98, 5.98, 8.63], [-1.98, 0.0, 9.97], [-5.99, 0.0, 9.97], [-3.98, 3.98, 11.51], [-3.98, 0.0, 11.51], [-3.98, 1.99, 13.06], [-3.98, 5.98, 13.06], [-5.98, 1.99, 14.37], [-5.98, 5.98, 14.37], [-1.99, 0.0, 15.68], [-5.98, 0.0, 15.68], [-3.98, 3.98, 17.22], [-3.98, 0.0, 17.22], [-3.98, 1.99, 18.77], [-3.98, 5.98, 18.77], [-5.98, 1.99, 20.08], [-5.98, 5.98, 20.08], [-1.99, 0.0, 21.38], [-5.98, 0.0, 21.38], [-3.98, 3.98, 22.93], [-3.98, 0.0, 22.93], [-3.97, 1.99, 24.47], [-4.0, 5.98, 24.48], [-5.96, 1.99, 25.78], [-5.99, 5.98, 25.79], [-2.04, 0.0, 27.09], [-6.01, 0.01, 27.09], [-4.04, 7.94, 28.66], [-7.67, 5.98, 50.73], [-4.23, 5.98, 50.73], [-5.95, 7.96, 50.27], [-5.95, 4.0, 50.27], [-4.23, 1.99, 50.49], [-7.68, 1.99, 50.49], [-1.97, 5.98, 49.55], [-5.95, 0.17, 47.78], [-5.95, 3.82, 47.78], [-3.88, 1.99, 48.01], [-0.05, 1.99, 48.01], [-1.97, 3.9, 48.07], [-1.97, 0.09, 48.07], [-5.95, 5.98, 46.59], [-3.8, 1.99, 45.5], [-0.13, 1.99, 45.5], [-1.96, 3.82, 45.44], [-1.97, 0.17, 45.43], [-0.18, 5.98, 45.38], [-3.75, 5.98, 45.38], [-1.97, 4.19, 42.89], [-1.97, 7.76, 42.89], [-7.78, 5.98, 42.83], [-4.13, 5.98, 42.83], [-5.95, 7.81, 42.77], [-5.95, 4.14, 42.77], [-1.97, 1.99, 41.68], [-7.84, 5.98, 40.25], [-4.06, 5.98, 40.25], [-5.95, 0.0, 40.28], [-5.95, 3.99, 40.28], [-4.06, 1.99, 40.32], [-7.84, 1.99, 40.32], [-1.97, 5.98, 38.89], [-5.95, 0.16, 37.8], [-5.95, 3.83, 37.8], [-4.13, 1.99, 37.73], [-7.77, 1.99, 37.74], [-1.97, 3.78, 37.68], [-1.97, 0.21, 37.68], [-3.75, 1.99, 35.19], [-0.18, 1.99, 35.19], [-1.97, 4.15, 35.13], [-1.97, 7.8, 35.13], [-0.13, 5.98, 35.07], [-3.8, 5.98, 35.07], [-5.95, 1.99, 33.89], [-1.97, 4.19, 32.53], [-1.97, 7.77, 32.53], [-7.8, 5.98, 32.62], [-4.22, 5.98, 32.63], [-5.97, 7.88, 32.42], [-5.97, 4.07, 32.42], [-1.97, 1.99, 31.46], [-7.57, 5.98, 30.0], [-3.58, 5.98, 30.06], [-0.05, 7.95, 28.62], [-4.04, 4.01, 28.66], [-4.11, 1.99, 30.12], [-7.84, 1.99, 30.09]], "largest_force_eV_per_A": 0.024}, "notes_on_the_results": {"known_limit": "Our DFT code often warns that a k-mesh, which is shifted off Γ, lacks the crystal's symmetry. For 107 bulk crystals with that warning, the HSE06 gaps were within 0.1 eV of VASP's. Its effect on the slabs is untested. ", "warnings": ["InGaP₂'s bare levels, and so the dipole, are those of its partly filled plane, and may be far from a real surface's. So may the line-up, where the crystals hardly bond.", "The joined cell has rearranged, moving an atom of In in In₂S₃ by 2.5 Å, and another search could end elsewhere.", "The crystals have begun to react or mix, and the values include that. These atoms have lost at least half of their shortest bonds to their own crystal, and are bonded to the other: 2 In of In₂S₃ (from S to P)."]}, "run_times": ["structure search with the learned potential PET-MAD and D3 (124 atoms): 364 s on 16 vCPUs (AMD EPYC).", "r²SCAN+rVV10 potentials and edges of a bulk crystal in our DFT code, 2 runs (4 to 40 atoms): 5 to 16 s each on 16 vCPUs (AMD EPYC).", "HSE06 band edges of a bulk crystal in our DFT code (4 atoms): 8 s on 16 vCPUs (AMD EPYC).", "HSE06 band edges of a bulk crystal in our DFT code (40 atoms): 16 s on 60 vCPUs (AMD EPYC).", "r²SCAN+rVV10 relaxation of a slab in our DFT code, 5 runs (60 to 124 atoms): 41 to 267 s each on 16 vCPUs (AMD EPYC, Intel Xeon).", "r²SCAN+rVV10 single point of a slab in our DFT code, 5 runs (60 to 124 atoms): 53 to 286 s each on 16 vCPUs (AMD EPYC, Intel Xeon)."]}